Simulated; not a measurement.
{"series": "Thermal ALD from MoCl5 and N2H4", "what_changes": "the film or its face", "about": "These values are gathered from the members' own records, and the series may have further members that aren't given here. A pair of members is compared in the methods that have both. The methods disagree on it if two put it in opposite orders, each by more than any stated margin, and it's otherwise too close to tell if one is within that margin. Signs are counted likewise. A percentage is null where the mean size is within the margin. Agreement between methods doesn't show that they're right.", "quantities": [{"quantity": "the width of the film's window of self-limited growth up to 400 °C, in K (25 for each temperature in it)", "methods_and_checks": ["Our own mean-field simulations of thermal ALD on one face of the film, every 25 °C from 50 to 650 °C, with rate constants from plane-wave DFT: rev-vdW-DF2's structures and vibrations, and each functional's single points. Doses are 10 Pa of the precursor for 2 s and 100 Pa of each co-reactant for 10 s. optB88-vdW is close kin to rev-vdW-DF2, and RPBE has no dispersion, which can give a molecule a false barrier to landing. The model has only the film's own surface and buries free carbon only where a quantity says so, so it can miss the decomposition that ends a real window. It assumes that by-products never return, so that an uphill cycle can run, that a dose of Si or B limits itself, and that just one layer of a compound film can react in a cycle, and mixes freely. It also assumes that H and a co-reactant's own species don't crowd the precursor's, though in DFT's layers they do. Many windows rest on that, so a note gives rev-vdW-DF2's value with shared crowding where it differs. Each cycle has its own list of steps, whose choice can change a carbon-bearing precursor's growth hundreds of times, and decide whether there is any. A full layer can jam, since a step's products need their whole size in it, which can give a false lack of growth. Growth can be very sensitive to those sizes: making one residue 7% smaller cut one cycle's a hundredfold, and giving fragments that differ only in H their own sizes, in place of one, moved some onsets by over 200 K, in several functionals alike. Growth counts as the film's where it's near its composition, the precursor doesn't go on depositing with its residues, and no one foreign solid stays favoured, with over one atom a nm² of its foreign elements on the face, through all the doses (in unlimited growth, the precursor's) of the last cycle, or of most of the last ones where they swing. One usually is after some dose, so a real film may be impure. Growth doesn't count as self-limited where a longer dose of the precursor, or of a co-reactant with Al or Zn, was found to raise the deposit steeply, to several layers. All four functionals put every checked deposition from a halide, a carbonyl or RuO4 too far uphill, by about half of its enthalpy's mean size, so a lack of growth, or etching, may be false even where they agree. This model missed our pass mark against published processes (70% of each outcome right, and temperatures within 50 K, better than guessing their median and 75% in order). So did an earlier version, whose cases guided its changes. It ran at its own doses, on flat faces, and is fitted to no case, but wasn't built blind to any. Growth counted, self-limited or not, at any temperature that the paper tried, unless one foreign solid stayed favoured. The figures are rev-vdW-DF2's. Its new cases are too few for a pass. Of 6 processes that grew the metal, it grew it in 3, but all of those are just old cases with one more dose. In 6 that grew an oxide or a nitride, it grew no metal, but nothing else either. For 7 precursors, its temperatures of decomposition were a mean 219 K from the published ones (42% of the absolute temperature; +162 K with its sign), or 120 K (23%; +40 K) if their carbon can become graphite, against 85 K for guessing their median. Many of the published ones are only upper bounds, and one is disputed. On the old cases, which are no test of the changes, it grew the metal in 19 of the 24 that did (RPBE in 4, and rev-vdW-DF2 in 2 if every adsorbate crowds every other), and wrongly in 3 of the 11 that didn't. It was off by 78 K (16%; +58 K) in 18 lowest reported temperatures of growth, against 47 K for guessing, and by 267 K (50%; +255 K) in 8 of decomposition, or 126 K (24%; +37 K) with graphite, against 86 K. Temperatures outside 50 to 650 °C count as those ends, and without graphite 9 of the 15 precursors didn't decompose below 650 °C. Most of the processes that grew the metal burn the ligands of Ru, Rh or Ir, and none confirms the model's growth from a chloride, or of a silicide or an aluminide. The model also missed our pass mark on published processes for Co, Cu, Ni, Pt, W and four nitrides, with no silicide or aluminide among them. They were listed beforehand, but the model was then changed after runs on closely related cycles, and a few weren't calculated. In rev-vdW-DF2 it grew the metal in 13 of 15 that did (7 if every adsorbate crowds every other, and 4 in RPBE), though two of those were only a Cu precursor's own decomposition. The count stayed at 13 until more of nitrogen's steps were added, which made it 14, but that came after these results had been seen, so the gain is no test. It grew the metal in just 2 of 12 more that had been set aside as poorer tests. It grew a conducting nitride in 2 of 10 that did, and only from 450 °C. Of 28 that gave an oxide, another nitride or nothing, it wrongly grew the conductor in 11 (4 with that crowding), and nothing in 14. With O₂ or O₃ as the only co-reactant, all 12 processes of Co, Cu, Ni and W really gave oxides, but it gave the metal in 7. It was off by a mean 122 K (23% of the absolute temperature; +89 K with its sign) in 11 lowest reported temperatures of growth, most of all on the nitrides, against 79 K for guessing their median. In 11 temperatures of decomposition, many only bounds and none on Cu or Ni, it was off by 264 K (51%; +264 K), or 135 K (26%; +84 K) with graphite, against 66 K. Those figures count as 650 °C the 2 that didn't grow below that, and the 7 that didn't decompose (1 with graphite)."], "members": [{"member": "Mo(110)", "note": "MoCl4 leaves as fast as its vapour pressure in the model allows at 50 °C in optB88-vdW. That rate is an upper bound, and the pressure can be several powers of ten off, so any etching, onset or end of growth there is unsure. Up to 400 °C the film is etched as MoCl4 in only some functionals (375 to 400 °C in RPBE), so that may be their error. Near or below the simulated amounts of NH* and N*, DFT's layers rebuild the face or react, so their saturation is unsure, and a real face may go on reacting.", "rev-vdW-DF2": 0.0, "r²SCAN+rVV10": 0.0, "optB88-vdW": 0.0, "RPBE": 0.0}, {"member": "Mo(111)", "note": "Near or below the simulated amounts of Cl* and N*, DFT's layers rebuild the face or react, so their saturation is unsure, and a real face may go on reacting.", "rev-vdW-DF2": 0.0, "r²SCAN+rVV10": 0.0, "optB88-vdW": 0.0, "RPBE": 0.0}, {"member": "Mo(321)", "note": "In the model all sites are alike, and each fragment and top has the best place that was found, so on this face every site can act as the step's edge, and the terraces have no paths of their own. Up to 400 °C the film is etched as MoCl4 in only some functionals (250 to 400 °C in RPBE), so that may be their error. Near or below the simulated amounts of N*, DFT's layers rebuild the face or react, so their saturation is unsure, and a real face may go on reacting.", "rev-vdW-DF2": 0.0, "r²SCAN+rVV10": 0.0, "optB88-vdW": 0.0, "RPBE": 0.0}, {"member": "β-Mo₂N(001)", "note": "On a nitride the model has only some of the states through which a real cycle may run, and the metal has to lose its halogens and organic ligands before it joins the film. That can decide the outcome, so a lack of growth may be false. Near or below the simulated amounts of N*, DFT's layers rebuild the face or react, so their saturation is unsure, and a real face may go on reacting.", "rev-vdW-DF2": 0.0, "r²SCAN+rVV10": 0.0, "optB88-vdW": 0.0, "RPBE": 0.0}], "agreement": {"margin": 25.0, "all methods but RPBE": {"on_each_member's_sign": {"agree": 0, "disagree": 0, "too_close_to_tell": 4}, "on_each_pair's_order": {"agree": 0, "disagree": 0, "too_close_to_tell": 6}}, "all methods": {"on_each_member's_sign": {"agree": 0, "disagree": 0, "too_close_to_tell": 4}, "on_each_pair's_order": {"agree": 0, "disagree": 0, "too_close_to_tell": 6}}, "r²SCAN+rVV10 against rev-vdW-DF2": {"on_each_member's_sign": {"agree": 0, "disagree": 0, "too_close_to_tell": 4}, "on_each_pair's_order": {"agree": 0, "disagree": 0, "too_close_to_tell": 6}, "mean_difference": 0.0, "mean_absolute_difference_as_percent_of_the_mean_size": null, "mean_absolute_difference_in_changes_between_members_as_percent_of_their_mean_size": null}, "optB88-vdW against rev-vdW-DF2": {"on_each_member's_sign": {"agree": 0, "disagree": 0, "too_close_to_tell": 4}, "on_each_pair's_order": {"agree": 0, "disagree": 0, "too_close_to_tell": 6}, "mean_difference": 0.0, "mean_absolute_difference_as_percent_of_the_mean_size": null, "mean_absolute_difference_in_changes_between_members_as_percent_of_their_mean_size": null}, "RPBE against rev-vdW-DF2": {"on_each_member's_sign": {"agree": 0, "disagree": 0, "too_close_to_tell": 4}, "on_each_pair's_order": {"agree": 0, "disagree": 0, "too_close_to_tell": 6}, "mean_difference": 0.0, "mean_absolute_difference_as_percent_of_the_mean_size": null, "mean_absolute_difference_in_changes_between_members_as_percent_of_their_mean_size": null}}}]}